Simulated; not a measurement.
{"formula": "Hf8C5N3", "space_group": "R-3m", "property": "plasma frequency and Fermi velocity", "method": {"name": "r²SCAN", "program": "The DFT code and BoltzTraP2 26.3.1", "known_error": "In our tests on 28 metals, its plasma frequencies missed the measured ones by 13% in the median and were mostly too high, most of all in the magnets Fe and FeSn, at 1.7 and 2.6 times the measured."}, "notes": ["BoltzTraP2 interpolated the bands from 781 irreducible k-points. The sums over the Fermi surface are at 300 K, without spin–orbit coupling. The plasma frequency is Drude's, unscreened. All electrons are taken to have one mean free path λ, which isn't calculated. Correlations that make electrons heavier are left out."], "structure": {"cell": {"a": 6.505, "c": 15.935}, "sites": [["Hf", "6c", 0, 0, 0.2484], ["Hf", "18h", 0.166, 0.834, 0.084], ["C", "3a", 0, 0, 0], ["C", "3b", 0, 0, 0.5], ["C", "9d", 0.5, 0, 0.5], ["N", "9e", 0.5, 0, 0]], "relaxed_in": "r²SCAN", "starting_structure": "a guess, made by putting other elements into another crystal's structure, and relaxing or resizing it with learned potentials"}, "values": {"plasma_frequency_eV": 6.14, "rms_fermi_velocity_1e5_m_per_s": 9.84, "resistivity_times_mean_free_path_1e-16_ohm_m2": 13.0, "lowest_plasma_frequency_eV": 6.07, "highest_plasma_frequency_eV": 6.17, "resistivity_times_mean_free_path_along_best_axis_1e-16_ohm_m2": 12.9, "resistivity_times_mean_free_path_along_worst_axis_1e-16_ohm_m2": 13.3}, "ground_state": {"method": "r²SCAN", "program": "dft", "energy_above_hull_meV_per_atom": 5, "magnetic_order": "none"}, "notes_on_the_results": {"notes": ["The plasma frequency is 6.17 eV in the ab plane and 6.07 along c, with a root mean square of 6.14. On their own k-mesh, these sums have 0.18 states per eV and atom at the Fermi level.", "The resistivity times λ is 12.9 × 10⁻¹⁶ Ω m² in the ab plane and 13.3 along c, with a harmonic mean of 13.0."]}, "run_times": {"this_property": ["r²SCAN single point with band energies, 7 runs (16 atoms, 6×6×6 k-mesh): from 12 s (bands at 44 k-points) to 46 s (bands at 781 k-points) on 16 vCPUs (AMD EPYC), summing to 3.0 min.", "BoltzTraP2, band interpolation and Boltzmann transport, 4 runs (16 atoms, 4 bands): from 7 s (44 irreducible k-points) to 10 s (781 irreducible k-points) on 4 vCPUs (AMD EPYC), summing to 34 s.", "Together these used 50 vCPU-minutes."]}}